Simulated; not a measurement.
{"formula": "Sc3Ir2Ag", "space_group": "P4/mmm", "property": "orbital make-up of the electronic states", "method": {"name": "r²SCAN, with Löwdin's projections of the states", "program": "our DFT code", "known_error": "In our tests on 61 crystals, our DFT code and VASP agreed within 0.05 eV on a centre and 1 point on a share nine times in ten, but another choice of orbitals often changes a share by 10 to 60% of itself, and typically moves a centre by 0.1 eV, or by 0.3 for an early metal's d and 0.7 for a metal's p."}, "notes": ["Our DFT code projects the states on free atoms' orbitals, made orthogonal by Löwdin's method, and our own script averages over energy, so counts and shares are approximate.", "A shell's centre is the mean energy of the middle 80% of its filled states, over all its element's atoms, and its marks are the means around their 10% and 90% points. Its count includes its share of the bonds, so a formally empty shell has one too.", "Energies are from the Fermi level, and states are counted down to −12 eV, or −17 for Sc 3d. A shell may have gaps between its marks, so its centre is a mean and needn't be a level. Weight in a distant band can pull a mark far out, and the centre too.", "Densities of states are of both spins, and are converged to about 5%, except beside narrow peaks and in dips. Those at the Fermi level are averaged over about 0.1 eV, so beside a steep edge they take in its tail.", "The rest of the states lies in shells that aren't named, such as most elements' outer s, or in no orbital, as between the atoms. Most metals' empty p shells aren't projected on, so their neighbours' counts and shares take in part of that weight.", "The d shell of Sc is wide enough to take in part of the neighbours' states, so its weight in the filled states and at the Fermi level can be too high.", "These states are calculated without spin–orbit coupling, which would split Ir 5d."], "structure": {"cell": {"a": 3.172, "c": 10.565}, "sites": [["Sc", "1a", 0, 0, 0], ["Sc", "2g", 0, 0, 0.3119], ["Ir", "2h", 0.5, 0.5, 0.1597], ["Ag", "1d", 0.5, 0.5, 0.5]], "relaxed_in": "r²SCAN", "starting_structure": "a guess, made by putting other elements into another crystal's structure, and relaxing or resizing it with learned potentials"}, "values": {"filled_shells": {"Sc 3d": {"electrons_per_atom": 1.9, "centre_eV": -2.73, "lower_mark_eV": -5.1, "upper_mark_eV": -0.5}, "Ir 5d": {"electrons_per_atom": 8.1, "centre_eV": -3.19, "lower_mark_eV": -4.5, "upper_mark_eV": -2.0}, "Ag 4d": {"electrons_per_atom": 9.8, "centre_eV": -5.33, "lower_mark_eV": -5.9, "upper_mark_eV": -4.5}}, "states_at_the_fermi_level_per_eV_per_atom": 0.43, "mean_states_per_eV_per_atom_in_ranges_from_the_fermi_level": {"−1.5 to 0 eV": 0.37, "−0.3 to 0 eV": 0.43, "0 to 0.3 eV": 0.38, "0 to 1.5 eV": 0.84}, "shares_at_the_fermi_level_percent": {"Sc 3d": 49, "Ir 5d": 17, "Ag 4d": 2, "the rest": 33}, "states_at_the_fermi_level_per_eV_per_atom_of_its_element": {"Sc 3d": 0.42, "Ir 5d": 0.21, "Ag 4d": 0.054}}, "ground_state": {"method": "r²SCAN", "program": "our DFT code", "energy_above_hull_meV_per_atom": 0, "magnetic_order": "none"}, "notes_on_the_results": {"notes": ["Within 1.5 eV of the Fermi level the density of states, per eV and atom and averaged over about 0.1 eV, is highest (1.23) at +1.00 eV. Within 1.5 eV of the Fermi level it is lowest (0.26) at −0.75 eV."]}, "run_times": {"this_property": ["Our DFT code, r²SCAN single point with density of states (6 atoms, 484 k-points, 3,087-point k-mesh for the density of states): 29 s on 4 vCPUs (AMD EPYC)."]}}